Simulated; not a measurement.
{"material": "Fm-3m Rb₂PtCl₆(100) on P6₃mc CdSe(10-10)", "family": "junctions of semiconductors and insulators", "design": {"substrate": "CdSe", "film": "Rb2PtCl6", "fit": 1}, "method": "One abrupt interface between two stoichiometric slabs in vacuum, at 0 K, with the film strained to the substrate. Indices are on the axes of each space group's standard setting. Each crystal was relaxed beforehand in r²SCAN+rVV10 in VASP. The learned potential PET-MAD ranked its faces and endings, and with D3 chose the arrangement, and but for magnetic metals and some other magnets set the film's thinning and inner displacements and each slab's far face, which DFT holds as they are. r²SCAN+rVV10 in our DFT code (PAW, 480 eV, dipole correction) relaxed up to 6 Å on each side of the interface, and the same atoms of each slab alone, for up to three pairs of endings. The values are those of the pair with the highest work of separation less the cost of its two cuts, which is the potential's less what the bare slabs gain in DFT. Band edges are those of the unstrained bulk crystals in HSE06, plus any spin–orbit shift from r²SCAN in VASP, lined up by the atoms' potentials in each slab's middle, and followed to the interface along any field there.", "check_against_measurements": {"summary": "The valence offsets were compared with published measurements on 103 pairs, whatever face was measured, and the conduction offsets on 40, many of them derived from measured gaps. They were 0.91 and 0.93 eV off (root mean square). Half of the valence offsets were within 0.38 eV, but 19 missed by over 1 eV, and the worst by 3.9 eV. Sorted afterwards, those with a face that is said to be made neutral by a partly filled plane, or with a warning of a field, did no better than predicting no change, and those with a gap of over 6 eV were about 1.2 eV off. The work and the dipole are unchecked. About a fifth of the library was added after this comparison: most of its magnets, ordered alloys and semimetals, every crystal of over 24 atoms, and those with Pr, Nd or a noble gas.", "properties": {"valence offset": {"bar": "missed, with a mean error in a change of 0.92 eV, against a bar of 0.35 and 1.76 for predicting no change", "least_change_taken_as_resolved": "0.95 eV"}, "conduction offset": {"bar": "missed, with a mean error in a change of 0.70 eV, against a bar of 0.35 and 1.42 for predicting no change", "least_change_taken_as_resolved": "0.95 eV"}}}, "known_limit": "Our DFT code often warns that a k-mesh, which is shifted off Γ, lacks the crystal's symmetry. For 107 bulk crystals with that warning, the HSE06 gaps were within 0.1 eV of VASP's. Its effect on the slabs is untested.", "warnings": ["Nothing tests how far the two crystals would react in time, or whether this interface could be grown. Other faces, endings or oxygen contents can give very different values."], "caution": "Some of these results are doubtful; see the notes after them.", "substrate": {"formula": "CdSe", "space_group": "P6_3mc", "lattice_lengths_A": [4.328, 4.328, 7.049], "face": "(10-10)", "cells_in_the_ending": 1, "outer_planes_before_relaxing": "CdSe, CdSe at 1.2 Å", "on_the_relaxed_bare_face": "each element's outermost atom lies at a depth of 0.0 Å for Se and 0.8 Å for Cd", "hse06_gap_eV": 1.46, "r2scan_rvv10_gap_without_spin_orbit_coupling_eV": 1.08, "spin_orbit_coupling_included": true, "bare_ionisation_energy_eV": 6.23, "bare_electron_affinity_eV": 4.77}, "film": {"formula": "Rb2PtCl6", "space_group": "Fm-3m", "lattice_lengths_A": [9.836, 9.836, 9.836], "face": "(100)", "cells_in_the_ending": 1, "outer_planes_before_relaxing": "RbCl, PtCl₄ at 2.5 Å (the cut goes through a plane of Rb₂Cl₂, and leaves it partly filled, with RbCl)", "on_the_relaxed_bare_face": "each element's outermost atom lies at a depth of 0.0 Å for Cl, 0.4 Å for Rb and 2.3 Å for Pt", "note": "The lattice lengths are the unstrained crystal's, and the bare levels the strained film's.", "hse06_gap_eV": 3.02, "r2scan_rvv10_gap_without_spin_orbit_coupling_eV": 2.03, "spin_orbit_coupling_included": true, "bare_ionisation_energy_eV": 6.46, "bare_electron_affinity_eV": 3.44}, "fit": "3 cells of Rb₂PtCl₆(100) on 5 of CdSe(10-10), with [011] along [0001], in 152.5 Å² and 228 atoms; the film is strained by +3.7% and +1.4% in the plane and −2.2% along its normal", "values": {"valence_offset_eV": -1.17, "conduction_offset_eV": 0.38, "work_of_separation_J_per_m2": 0.24, "shortest_distance_across_A": 2.72, "interface_dipole_eV": -0.94, "alignment": "straddling (type I), with the lower conduction edge in CdSe and the higher valence edge in CdSe"}, "standard_errors": {}, "definitions": {"valence_offset_eV": "The film's valence edge less the substrate's.", "conduction_offset_eV": "The film's conduction edge less the substrate's.", "work_of_separation_J_per_m2": "The energy to part the interface into two relaxed slabs, with the film still strained.", "shortest_distance_across_A": "The shortest distance between an atom of the substrate and one of the film.", "interface_dipole_eV": "How far joining raises the film's levels against the substrate's, from where a common vacuum level puts them."}, "search": ["the learned potential PET-MAD, with D3's dispersion, relaxed 32 placings, and has a work of separation of 0.26 J/m² for this one", "CdSe ends, before relaxing and in one cell of its face, in CdSe, CdSe at 1.2 Å", "Rb₂PtCl₆ ends, before relaxing and in one cell of its face, in RbCl, PtCl₄ at 2.5 Å (the cut goes through a plane of Rb₂Cl₂, and leaves it partly filled, with RbCl)"], "other_endings": [], "bonding": "shortest distance across 2.72 Å (Cl–Cd, the film's atom first); contacts within 1.17 times their covalent radii and 0.7 Å of both atoms' shortest: Cl–Cd 0.7 per nm² at 2.72 Å, Rb–Se 4.6 per nm² at 3.48–3.93 Å, Rb–Cd 2.0 per nm² at 3.64–3.97 Å", "structure": {"cell_A": [[0.0, 7.049, 0.0], [-21.642, 0.0, 0.0], [0.0, 0.0, 56.0]], "symbols": "Cd Se Cd Se Cd Se Cd Se Cd Se Cd Se Cd Se Cd Se Cd Se Cd Se Cd Se Cd Se Cd Se Cd Se Cd Se Cd Se Cd Se Cd Se Cd Se Cd Se Cd Se Cd Se Cd Se Cd Se Cd Se Cd Se Cd Se Cd Se Cd Se Cd Se Cd Se Cd Se Cd Se Cd Se Cd Se Cd Se Cd Se Cd Se Cd Se Cd Se Cd Se Cd Se Cd Se Cd Se Cd Se Cd Se Cd Se Cd Se Cd Se Cd Se Cd Se Cd Se Cd Se Cd Se Cd Se Cd Se Cd Se Cd Se Cd Se Cd Se Rb Cl Pt Cl Cl Cl Cl Cl Rb Rb Cl Pt Cl Cl Cl Cl Cl Rb Rb Cl Pt Cl Cl Cl Cl Cl Rb Rb Cl Pt Cl Cl Cl Cl Cl Rb Rb Cl Pt Cl Cl Cl Cl Cl Rb Rb Cl Pt Cl Cl Cl Cl Cl Rb Rb Cl Pt Cl Cl Cl Cl Cl Rb Rb Cl Pt Cl Cl Cl Cl Cl Rb Rb Cl Pt Cl Cl Cl Cl Cl Rb Rb Cl Pt Cl Cl Cl Cl Cl Rb Rb Cl Pt Cl Cl Cl Cl Cl Rb Rb Cl Pt Cl Cl Cl Cl Cl Rb", "substrate_atoms": 120, "positions_from_the_learned_potential_A": [[-15.15, 6.54, 8.22], [-15.15, 4.15, 7.38], [-17.31, 3.52, 8.73], [-17.31, 0.8, 8.85], [-12.98, 7.0, 11.37], [-12.99, 4.35, 11.28], [-15.15, 3.52, 12.56], [-15.15, 0.87, 12.56], [-15.15, 7.05, 15.06], [-15.15, 4.39, 15.06], [-17.31, 3.52, 16.31], [-17.31, 0.87, 16.31], [-12.99, 7.05, 18.81], [-12.99, 4.39, 18.81], [-15.15, 3.52, 20.06], [-15.15, 0.87, 20.06], [-15.15, 7.05, 22.56], [-15.15, 4.39, 22.56], [-17.3, 3.49, 23.76], [-17.32, 0.84, 23.81], [-13.02, 0.03, 26.35], [-12.99, 4.34, 26.29], [-15.16, 3.13, 27.3], [-15.15, 0.64, 27.74], [-10.82, 6.54, 8.22], [-10.82, 4.15, 7.38], [-12.99, 3.52, 8.73], [-12.98, 0.8, 8.85], [-8.66, 7.0, 11.37], [-8.66, 4.35, 11.28], [-10.82, 3.52, 12.56], [-10.82, 0.87, 12.56], [-10.82, 7.05, 15.06], [-10.82, 4.39, 15.06], [-12.99, 3.52, 16.31], [-12.99, 0.87, 16.31], [-8.66, 7.05, 18.81], [-8.66, 4.39, 18.81], [-10.82, 3.52, 20.06], [-10.82, 0.87, 20.06], [-10.82, 7.05, 22.56], [-10.82, 4.39, 22.56], [-13.0, 3.5, 23.77], [-12.98, 0.85, 23.81], [-8.6, 0.01, 26.5], [-8.66, 4.37, 26.09], [-10.76, 3.02, 26.73], [-10.84, 0.69, 27.71], [-6.49, 6.54, 8.22], [-6.49, 4.15, 7.38], [-8.66, 3.52, 8.73], [-8.66, 0.8, 8.85], [-4.33, 7.0, 11.37], [-4.33, 4.35, 11.28], [-6.49, 3.52, 12.56], [-6.49, 0.87, 12.56], [-6.49, 7.05, 15.06], [-6.49, 4.39, 15.06], [-8.66, 3.52, 16.31], [-8.66, 0.87, 16.31], [-4.33, 7.05, 18.81], [-4.33, 4.39, 18.81], [-6.49, 3.52, 20.06], [-6.49, 0.87, 20.06], [-6.49, 7.05, 22.56], [-6.49, 4.39, 22.56], [-8.64, 3.39, 23.65], [-8.66, 0.78, 23.87], [-4.33, 0.11, 26.34], [-4.33, 4.38, 26.41], [-6.61, 3.21, 27.27], [-6.45, 0.72, 27.79], [-2.16, 6.54, 8.22], [-2.16, 4.15, 7.38], [-4.33, 3.52, 8.73], [-4.33, 0.8, 8.85], [-21.64, 7.0, 11.37], [-0.0, 4.35, 11.28], [-2.16, 3.52, 12.56], [-2.16, 0.87, 12.56], [-2.16, 7.05, 15.06], [-2.16, 4.39, 15.06], [-4.33, 3.52, 16.31], [-4.33, 0.87, 16.31], [-0.0, 7.05, 18.81], [-0.0, 4.39, 18.81], [-2.16, 3.52, 20.06], [-2.16, 0.87, 20.06], [-2.16, 7.05, 22.56], [-2.16, 4.39, 22.56], [-4.33, 3.54, 23.87], [-4.33, 0.88, 23.8], [-0.06, 0.01, 26.48], [-0.0, 4.37, 26.12], [-2.06, 3.21, 27.3], [-2.21, 0.71, 27.78], [-19.48, 6.54, 8.22], [-19.48, 4.15, 7.38], [-21.64, 3.52, 8.73], [-21.64, 0.8, 8.85], [-17.31, 7.0, 11.37], [-17.31, 4.35, 11.28], [-19.48, 3.52, 12.56], [-19.48, 0.87, 12.56], [-19.48, 7.05, 15.06], [-19.48, 4.39, 15.06], [-21.64, 3.52, 16.31], [-21.64, 0.87, 16.31], [-17.31, 7.05, 18.81], [-17.31, 4.39, 18.81], [-19.48, 3.52, 20.06], [-19.48, 0.87, 20.06], [-19.48, 7.05, 22.56], [-19.48, 4.39, 22.56], [-0.01, 3.41, 23.67], [-21.64, 0.79, 23.86], [-17.28, 0.03, 26.37], [-17.31, 4.34, 26.28], [-19.53, 3.01, 26.72], [-19.46, 0.69, 27.7], [-8.02, 1.12, 48.23], [-4.42, 1.12, 48.62], [-4.41, 1.11, 46.27], [-2.76, 6.51, 46.25], [-6.07, 2.77, 46.24], [-6.07, 6.5, 46.24], [-2.76, 2.77, 46.25], [-4.41, 1.11, 43.94], [-4.41, 4.64, 43.85], [-8.02, 1.11, 43.78], [-8.02, 4.64, 43.73], [-8.02, 4.64, 41.39], [-6.36, 3.0, 41.39], [-2.48, 6.28, 41.39], [-2.47, 3.0, 41.39], [-6.36, 6.29, 41.39], [-8.03, 4.64, 39.06], [-8.02, 1.12, 38.98], [-4.42, 4.64, 38.99], [-4.42, 1.12, 38.91], [-4.42, 1.12, 36.58], [-2.75, 6.52, 36.58], [-6.08, 2.76, 36.59], [-6.08, 6.52, 36.58], [-2.76, 2.76, 36.58], [-4.42, 1.13, 34.25], [-4.41, 4.63, 34.22], [-8.05, 1.14, 34.13], [-8.06, 4.58, 34.01], [-7.96, 4.67, 31.69], [-6.27, 3.07, 31.67], [-2.43, 6.38, 31.88], [-2.55, 3.07, 31.67], [-6.38, 6.38, 31.89], [-0.9, 4.73, 29.34], [-4.41, 5.17, 29.8], [-0.81, 1.12, 48.23], [-18.85, 1.12, 48.62], [-18.84, 1.11, 46.27], [-17.19, 6.51, 46.25], [-20.5, 2.77, 46.24], [-20.5, 6.5, 46.24], [-17.19, 2.77, 46.25], [-18.84, 1.11, 43.94], [-18.84, 4.64, 43.85], [-0.81, 1.11, 43.78], [-0.81, 4.64, 43.73], [-0.81, 4.64, 41.39], [-20.79, 3.0, 41.39], [-16.9, 6.28, 41.39], [-16.9, 3.0, 41.39], [-20.79, 6.29, 41.39], [-0.81, 4.64, 39.06], [-0.81, 1.12, 38.98], [-18.85, 4.64, 38.99], [-18.85, 1.12, 38.91], [-18.85, 1.12, 36.58], [-17.18, 6.52, 36.58], [-20.51, 2.76, 36.59], [-20.51, 6.52, 36.58], [-17.18, 2.76, 36.58], [-18.85, 1.12, 34.24], [-18.87, 4.61, 34.21], [-0.79, 1.14, 34.15], [-0.79, 4.58, 34.03], [-0.85, 4.66, 31.71], [-20.86, 2.99, 31.61], [-16.89, 6.28, 31.88], [-16.9, 2.97, 31.73], [-20.81, 6.3, 31.77], [-15.26, 4.74, 29.42], [-18.8, 4.85, 29.78], [-15.23, 1.12, 48.23], [-11.63, 1.12, 48.62], [-11.63, 1.11, 46.27], [-9.97, 6.51, 46.25], [-13.28, 2.77, 46.24], [-13.28, 6.5, 46.24], [-9.97, 2.77, 46.25], [-11.63, 1.11, 43.94], [-11.63, 4.64, 43.85], [-15.24, 1.11, 43.78], [-15.24, 4.64, 43.73], [-15.24, 4.64, 41.39], [-13.57, 3.0, 41.39], [-9.69, 6.28, 41.39], [-9.69, 3.0, 41.39], [-13.58, 6.29, 41.39], [-15.24, 4.64, 39.06], [-15.24, 1.12, 38.98], [-11.63, 4.64, 38.99], [-11.63, 1.12, 38.91], [-11.63, 1.12, 36.58], [-9.97, 6.52, 36.58], [-13.3, 2.76, 36.59], [-13.29, 6.52, 36.58], [-9.97, 2.76, 36.58], [-11.62, 1.12, 34.24], [-11.6, 4.62, 34.2], [-15.24, 1.1, 34.18], [-15.23, 4.55, 34.09], [-15.24, 4.62, 31.79], [-13.58, 2.98, 31.71], [-9.65, 6.3, 31.72], [-9.59, 2.99, 31.55], [-13.6, 6.29, 31.86], [-7.87, 4.73, 29.32], [-11.7, 4.87, 29.76]], "relaxed_positions_A": [[-15.15, 6.54, 8.22], [-15.15, 4.15, 7.38], [-17.31, 3.52, 8.73], [-17.31, 0.8, 8.85], [-12.98, 7.0, 11.37], [-12.99, 4.35, 11.28], [-15.15, 3.52, 12.56], [-15.15, 0.87, 12.56], [-15.15, 7.05, 15.06], [-15.15, 4.39, 15.06], [-17.31, 3.52, 16.31], [-17.31, 0.87, 16.31], [-12.99, 7.05, 18.81], [-12.99, 4.39, 18.81], [-15.15, 3.52, 20.06], [-15.15, 0.87, 20.06], [-15.15, 7.05, 22.56], [-15.15, 4.39, 22.56], [-17.3, 3.49, 23.76], [-17.32, 0.84, 23.83], [-13.02, 0.04, 26.37], [-12.98, 4.35, 26.3], [-15.16, 3.14, 27.24], [-15.14, 0.66, 27.76], [-10.82, 6.54, 8.22], [-10.82, 4.15, 7.38], [-12.99, 3.52, 8.73], [-12.98, 0.8, 8.85], [-8.66, 7.0, 11.37], [-8.66, 4.35, 11.28], [-10.82, 3.52, 12.56], [-10.82, 0.87, 12.56], [-10.82, 7.05, 15.06], [-10.82, 4.39, 15.06], [-12.99, 3.52, 16.31], [-12.99, 0.87, 16.31], [-8.66, 7.05, 18.81], [-8.66, 4.39, 18.81], [-10.82, 3.52, 20.06], [-10.82, 0.87, 20.06], [-10.82, 7.05, 22.56], [-10.82, 4.39, 22.56], [-13.0, 3.5, 23.77], [-12.98, 0.85, 23.82], [-8.61, 0.02, 26.48], [-8.66, 4.38, 26.11], [-10.77, 3.01, 26.7], [-10.84, 0.7, 27.73], [-6.49, 6.54, 8.22], [-6.49, 4.15, 7.38], [-8.66, 3.52, 8.73], [-8.66, 0.8, 8.85], [-4.33, 7.0, 11.37], [-4.33, 4.35, 11.28], [-6.49, 3.52, 12.56], [-6.49, 0.87, 12.56], [-6.49, 7.05, 15.06], [-6.49, 4.39, 15.06], [-8.66, 3.52, 16.31], [-8.66, 0.87, 16.31], [-4.33, 7.05, 18.81], [-4.33, 4.39, 18.81], [-6.49, 3.52, 20.06], [-6.49, 0.87, 20.06], [-6.49, 7.05, 22.56], [-6.49, 4.39, 22.56], [-8.64, 3.4, 23.65], [-8.66, 0.79, 23.87], [-4.33, 0.11, 26.34], [-4.33, 4.38, 26.4], [-6.6, 3.18, 27.21], [-6.45, 0.71, 27.79], [-2.16, 6.54, 8.22], [-2.16, 4.15, 7.38], [-4.33, 3.52, 8.73], [-4.33, 0.8, 8.85], [-21.64, 7.0, 11.37], [-0.0, 4.35, 11.28], [-2.16, 3.52, 12.56], [-2.16, 0.87, 12.56], [-2.16, 7.05, 15.06], [-2.16, 4.39, 15.06], [-4.33, 3.52, 16.31], [-4.33, 0.87, 16.31], [0.0, 7.05, 18.81], [0.0, 4.39, 18.81], [-2.16, 3.52, 20.06], [-2.16, 0.87, 20.06], [-2.16, 7.05, 22.56], [-2.16, 4.39, 22.56], [-4.33, 3.54, 23.85], [-4.33, 0.87, 23.81], [-0.05, 0.02, 26.47], [-0.01, 4.38, 26.13], [-2.07, 3.19, 27.24], [-2.21, 0.71, 27.79], [-19.48, 6.54, 8.22], [-19.48, 4.15, 7.38], [-21.64, 3.52, 8.73], [-21.64, 0.8, 8.85], [-17.31, 7.0, 11.37], [-17.31, 4.35, 11.28], [-19.48, 3.52, 12.56], [-19.48, 0.87, 12.56], [-19.48, 7.05, 15.06], [-19.48, 4.39, 15.06], [-21.64, 3.52, 16.31], [-21.64, 0.87, 16.31], [-17.31, 7.05, 18.81], [-17.31, 4.39, 18.81], [-19.48, 3.52, 20.06], [-19.48, 0.87, 20.06], [-19.48, 7.05, 22.56], [-19.48, 4.39, 22.56], [-0.01, 3.42, 23.66], [-21.64, 0.8, 23.87], [-17.28, 0.04, 26.38], [-17.32, 4.35, 26.28], [-19.53, 3.0, 26.68], [-19.47, 0.7, 27.73], [-8.02, 1.12, 48.19], [-4.42, 1.12, 48.58], [-4.41, 1.11, 46.23], [-2.75, 6.51, 46.21], [-6.07, 2.77, 46.21], [-6.07, 6.51, 46.21], [-2.76, 2.77, 46.21], [-4.41, 1.11, 43.9], [-4.41, 4.64, 43.81], [-8.02, 1.11, 43.75], [-8.02, 4.64, 43.69], [-8.02, 4.64, 41.36], [-6.36, 3.0, 41.36], [-2.47, 6.29, 41.36], [-2.47, 3.0, 41.36], [-6.36, 6.29, 41.36], [-8.02, 4.64, 39.03], [-8.02, 1.12, 38.95], [-4.41, 4.64, 38.96], [-4.41, 1.12, 38.88], [-4.41, 1.12, 36.55], [-2.75, 6.52, 36.55], [-6.08, 2.76, 36.55], [-6.08, 6.52, 36.55], [-2.75, 2.76, 36.55], [-4.41, 1.13, 34.22], [-4.41, 4.64, 34.18], [-8.04, 1.15, 34.11], [-8.06, 4.58, 34.05], [-7.97, 4.66, 31.72], [-6.27, 3.06, 31.7], [-2.43, 6.37, 31.89], [-2.55, 3.07, 31.7], [-6.39, 6.37, 31.9], [-0.88, 4.72, 29.39], [-4.4, 5.18, 29.78], [-0.8, 1.12, 48.19], [-18.84, 1.12, 48.58], [-18.84, 1.11, 46.23], [-17.18, 6.51, 46.21], [-20.5, 2.77, 46.21], [-20.49, 6.51, 46.21], [-17.19, 2.77, 46.21], [-18.84, 1.11, 43.9], [-18.84, 4.64, 43.81], [-0.81, 1.11, 43.75], [-0.81, 4.64, 43.69], [-0.81, 4.64, 41.36], [-20.79, 3.0, 41.36], [-16.9, 6.29, 41.36], [-16.9, 3.0, 41.36], [-20.79, 6.29, 41.36], [-0.81, 4.64, 39.03], [-0.81, 1.12, 38.95], [-18.84, 4.64, 38.96], [-18.84, 1.12, 38.88], [-18.84, 1.12, 36.55], [-17.18, 6.52, 36.55], [-20.51, 2.76, 36.55], [-20.51, 6.52, 36.55], [-17.18, 2.76, 36.55], [-18.85, 1.12, 34.22], [-18.87, 4.61, 34.16], [-0.79, 1.15, 34.12], [-0.78, 4.58, 34.06], [-0.84, 4.66, 31.73], [-20.86, 2.98, 31.63], [-16.89, 6.27, 31.88], [-16.9, 2.97, 31.74], [-20.8, 6.28, 31.79], [-15.26, 4.74, 29.44], [-18.81, 4.83, 29.75], [-15.23, 1.12, 48.19], [-11.63, 1.12, 48.58], [-11.63, 1.11, 46.23], [-9.97, 6.51, 46.21], [-13.28, 2.77, 46.21], [-13.28, 6.51, 46.21], [-9.97, 2.77, 46.21], [-11.62, 1.11, 43.9], [-11.62, 4.64, 43.81], [-15.24, 1.11, 43.75], [-15.24, 4.64, 43.69], [-15.24, 4.64, 41.36], [-13.57, 3.0, 41.36], [-9.69, 6.29, 41.36], [-9.68, 3.0, 41.36], [-13.57, 6.29, 41.36], [-15.24, 4.64, 39.03], [-15.24, 1.12, 38.95], [-11.63, 4.64, 38.96], [-11.63, 1.12, 38.88], [-11.63, 1.12, 36.55], [-9.96, 6.52, 36.55], [-13.29, 2.76, 36.55], [-13.29, 6.52, 36.55], [-9.97, 2.76, 36.55], [-11.62, 1.12, 34.22], [-11.6, 4.62, 34.15], [-15.24, 1.11, 34.15], [-15.23, 4.55, 34.1], [-15.24, 4.61, 31.79], [-13.58, 2.98, 31.72], [-9.65, 6.29, 31.75], [-9.6, 2.99, 31.6], [-13.6, 6.28, 31.87], [-7.9, 4.72, 29.37], [-11.68, 4.85, 29.75]], "largest_force_eV_per_A": 0.048}, "notes_on_the_results": {"warnings": ["Rb₂PtCl₆'s bare levels, and so the dipole, are those of its partly filled plane, and may be far from a real surface's. So may the line-up, where the crystals hardly bond."]}, "run_times": ["structure search with the learned potential PET-MAD and D3 (228 atoms): 422 s on 16 vCPUs (AMD EPYC).", "r²SCAN+rVV10 potentials and edges of a bulk crystal in our DFT code, 2 runs (4 to 9 atoms): 6 to 17 s each on 16 vCPUs (AMD EPYC, Intel Xeon).", "HSE06 band edges of a bulk crystal in our DFT code, 2 runs (4 to 9 atoms): 9 to 26 s each on 16 vCPUs (AMD EPYC, Intel Xeon).", "r²SCAN+rVV10 relaxation of a slab in our DFT code, 3 runs (108 to 228 atoms): 156 to 1,590 s each on 16 vCPUs (Intel Xeon).", "r²SCAN+rVV10 single point of a slab in our DFT code (228 atoms): 480 s on 60 vCPUs (Intel Xeon).", "r²SCAN+rVV10 single point of a slab in our DFT code, 2 runs (108 to 120 atoms): 175 to 842 s each on 16 vCPUs (Intel Xeon)."]}